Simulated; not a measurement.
{"series": "Thermal ALD from NiCl2 and AlH(CH3)2", "what_changes": "the film or its face", "about": "These values are gathered from the members' own records, and the series may have further members that aren't given here. A pair of members is compared in the methods that have both. The methods disagree on it if two put it in opposite orders, each by more than any stated margin, and it's otherwise too close to tell if one is within that margin. Signs are counted likewise. A percentage is null where the mean size is within the margin. Agreement between methods doesn't show that they're right.", "quantities": [{"quantity": "the lowest temperature at which the film grows, limited or not, in K", "methods_and_checks": ["Our own mean-field simulations of thermal ALD on one face of the film, every 25 °C from 50 to 650 °C, with rate constants from plane-wave DFT: rev-vdW-DF2's structures and vibrations, and each functional's single points. Doses are 10 Pa of the precursor for 2 s and 100 Pa of each co-reactant for 10 s. optB88-vdW is close kin to rev-vdW-DF2, and RPBE has no dispersion, which can give a molecule a false barrier to landing. The model has only the film's own surface and buries free carbon only where a quantity says so, so it can miss the decomposition that ends a real window. It assumes that by-products never return, so that an uphill cycle can run, that a dose of Si or B limits itself, and that just one layer of a compound film can react in a cycle, and mixes freely. It also assumes that H and a co-reactant's own species don't crowd the precursor's, though in DFT's layers they do. Many windows rest on that, so a note gives rev-vdW-DF2's value with shared crowding where it differs. Each cycle has its own list of steps, whose choice can change a carbon-bearing precursor's growth hundreds of times, and decide whether there is any. A full layer can jam, since a step's products need their whole size in it, which can give a false lack of growth. Growth can be very sensitive to those sizes: making one residue 7% smaller cut one cycle's a hundredfold, and giving fragments that differ only in H their own sizes, in place of one, moved some onsets by over 200 K, in several functionals alike. Growth counts as the film's where it's near its composition, the precursor doesn't go on depositing with its residues, and no one foreign solid stays favoured, with over one atom a nm² of its foreign elements on the face, through all the doses (in unlimited growth, the precursor's) of the last cycle, or of most of the last ones where they swing. One usually is after some dose, so a real film may be impure. Growth doesn't count as self-limited where a longer dose of the precursor, or of a co-reactant with Al or Zn, was found to raise the deposit steeply, to several layers. All four functionals put every checked deposition from a halide, a carbonyl or RuO4 too far uphill, by about half of its enthalpy's mean size, so a lack of growth, or etching, may be false even where they agree. This model missed our pass mark against published processes (70% of each outcome right, and temperatures within 50 K, better than guessing their median and 75% in order). So did an earlier version, whose cases guided its changes. It ran at its own doses, on flat faces, and is fitted to no case, but wasn't built blind to any. Growth counted, self-limited or not, at any temperature that the paper tried, unless one foreign solid stayed favoured. The figures are rev-vdW-DF2's. Its new cases are too few for a pass. Of 6 processes that grew the metal, it grew it in 3, but all of those are just old cases with one more dose. In 6 that grew an oxide or a nitride, it grew no metal, but nothing else either. For 7 precursors, its temperatures of decomposition were a mean 219 K from the published ones (42% of the absolute temperature; +162 K with its sign), or 120 K (23%; +40 K) if their carbon can become graphite, against 85 K for guessing their median. Many of the published ones are only upper bounds, and one is disputed. On the old cases, which are no test of the changes, it grew the metal in 19 of the 24 that did (RPBE in 4, and rev-vdW-DF2 in 2 if every adsorbate crowds every other), and wrongly in 3 of the 11 that didn't. It was off by 78 K (16%; +58 K) in 18 lowest reported temperatures of growth, against 47 K for guessing, and by 267 K (50%; +255 K) in 8 of decomposition, or 126 K (24%; +37 K) with graphite, against 86 K. Temperatures outside 50 to 650 °C count as those ends, and without graphite 9 of the 15 precursors didn't decompose below 650 °C. Most of the processes that grew the metal burn the ligands of Ru, Rh or Ir, and none confirms the model's growth from a chloride, or of a silicide or an aluminide. The model also missed our pass mark on published processes for Co, Cu, Ni, Pt, W and four nitrides, with no silicide or aluminide among them. They were listed beforehand, but the model was then changed after runs on closely related cycles, and a few weren't calculated. In rev-vdW-DF2 it grew the metal in 13 of 15 that did (7 if every adsorbate crowds every other, and 4 in RPBE), though two of those were only a Cu precursor's own decomposition. The count stayed at 13 until more of nitrogen's steps were added, which made it 14, but that came after these results had been seen, so the gain is no test. It grew the metal in just 2 of 12 more that had been set aside as poorer tests. It grew a conducting nitride in 2 of 10 that did, and only from 450 °C. Of 28 that gave an oxide, another nitride or nothing, it wrongly grew the conductor in 11 (4 with that crowding), and nothing in 14. With O₂ or O₃ as the only co-reactant, all 12 processes of Co, Cu, Ni and W really gave oxides, but it gave the metal in 7. It was off by a mean 122 K (23% of the absolute temperature; +89 K with its sign) in 11 lowest reported temperatures of growth, most of all on the nitrides, against 79 K for guessing their median. In 11 temperatures of decomposition, many only bounds and none on Cu or Ni, it was off by 264 K (51%; +264 K), or 135 K (26%; +84 K) with graphite, against 66 K. Those figures count as 650 °C the 2 that didn't grow below that, and the 7 that didn't decompose (1 with graphite)."], "members": [{"member": "NiAl(100)", "note": "None up to 923 K in rev-vdW-DF2 and optB88-vdW. For this halide the functionals may err downhill. rev-vdW-DF2's enthalpy of NiCl2(g) → Ni(s) + Cl2(g) at 25 °C is 0.29 eV, 63% under CCSD(T)'s 0.78 (which uses the metal's measured sublimation), and optB88-vdW's is near it. So their growth, above all by the precursor alone, may be false or begin too cold. Any metal from the precursor by itself grows at this compound face's rates, though it would soon cover the face, so such growth may be false. In rev-vdW-DF2 NiCl2's dose is over 10,000 times its vapour pressure at 50 to 275 °C, so it would probably just condense there. The model doesn't let it, so any growth there may be false. In rev-vdW-DF2 at 75 to 400 °C a dose converts or removes nearly all of the main solid in the one layer within reach, so with a deeper reach it might go on. Near or below the simulated amounts of C*, DFT's layers rebuild the face or react, so their saturation is unsure, and a real face may go on reacting.", "r²SCAN+rVV10": 373.0, "RPBE": 423.0}, {"member": "NiAl(110)", "note": "None up to 923 K in rev-vdW-DF2, r²SCAN+rVV10, optB88-vdW and RPBE. The cycles already deposit from 573 K in rev-vdW-DF2 (solid C), 648 K in r²SCAN+rVV10 (solid C), 548 K in optB88-vdW (solid C) and 698 K in RPBE (solid C), and only the favouring of that solid keeps this from counting. How much of it would form wasn't calculated. For this halide the functionals may err downhill. rev-vdW-DF2's enthalpy of NiCl2(g) → Ni(s) + Cl2(g) at 25 °C is 0.29 eV, 63% under CCSD(T)'s 0.78 (which uses the metal's measured sublimation), and optB88-vdW's is near it. So their growth, above all by the precursor alone, may be false or begin too cold. Any metal from the precursor by itself grows at this compound face's rates, though it would soon cover the face, so such growth may be false. In rev-vdW-DF2 NiCl2's dose is over 10,000 times its vapour pressure at 50 to 275 °C, so it would probably just condense there. The model doesn't let it, so any growth there may be false. In rev-vdW-DF2 at 275 to 400 °C a dose converts or removes nearly all of the main solid in the one layer within reach, so with a deeper reach it might go on. Near or below the simulated amounts of Al(CH3)*, DFT's layers rebuild the face or react, so their saturation is unsure, and a real face may go on reacting."}, {"member": "Ni₂Al₃(10-11)", "note": "None up to 923 K in optB88-vdW and RPBE. Perhaps lower in rev-vdW-DF2. With shared crowding, none. The cycles already deposit from 348 K in optB88-vdW (solid Al4C3), and only the favouring of that solid keeps this from counting. How much of it would form wasn't calculated. At 50 °C rev-vdW-DF2 favours solid AlCl3 after NiCl2, by 0.46 eV an atom. The model keeps such atoms on top, for another dose to remove, so a real film may be less pure, or that solid. For this halide the functionals may err downhill. rev-vdW-DF2's enthalpy of NiCl2(g) → Ni(s) + Cl2(g) at 25 °C is 0.29 eV, 63% under CCSD(T)'s 0.78 (which uses the metal's measured sublimation), and optB88-vdW's is near it. So their growth, above all by the precursor alone, may be false or begin too cold. Any metal from the precursor by itself grows at this compound face's rates, though it would soon cover the face, so such growth may be false. AlCl leaves as fast as its vapour pressure in the model allows at 175 °C in optB88-vdW. That rate is an upper bound, and the pressure can be several powers of ten off, so any etching, onset or end of growth there is unsure. In rev-vdW-DF2 NiCl2's dose is over 10,000 times its vapour pressure at 50 to 275 °C, so it would probably just condense there. The model doesn't let it, so any growth there may be false. In rev-vdW-DF2 at 75 to 400 °C a dose converts or removes nearly all of the main solid in the one layer within reach, so with a deeper reach it might go on.", "rev-vdW-DF2": 323.0, "r²SCAN+rVV10": 348.0}]}, {"quantity": "the lowest temperature at which the precursor by itself goes on depositing its metal, or a carbide, nitride, oxide or phosphide of it, in K", "methods_and_checks": ["Our own mean-field simulations of thermal ALD on one face of the film, every 25 °C from 50 to 650 °C, with rate constants from plane-wave DFT: rev-vdW-DF2's structures and vibrations, and each functional's single points. Doses are 10 Pa of the precursor for 2 s and 100 Pa of each co-reactant for 10 s. optB88-vdW is close kin to rev-vdW-DF2, and RPBE has no dispersion, which can give a molecule a false barrier to landing. The model has only the film's own surface and buries free carbon only where a quantity says so, so it can miss the decomposition that ends a real window. It assumes that by-products never return, so that an uphill cycle can run, that a dose of Si or B limits itself, and that just one layer of a compound film can react in a cycle, and mixes freely. It also assumes that H and a co-reactant's own species don't crowd the precursor's, though in DFT's layers they do. Many windows rest on that, so a note gives rev-vdW-DF2's value with shared crowding where it differs. Each cycle has its own list of steps, whose choice can change a carbon-bearing precursor's growth hundreds of times, and decide whether there is any. A full layer can jam, since a step's products need their whole size in it, which can give a false lack of growth. Growth can be very sensitive to those sizes: making one residue 7% smaller cut one cycle's a hundredfold, and giving fragments that differ only in H their own sizes, in place of one, moved some onsets by over 200 K, in several functionals alike. Growth counts as the film's where it's near its composition, the precursor doesn't go on depositing with its residues, and no one foreign solid stays favoured, with over one atom a nm² of its foreign elements on the face, through all the doses (in unlimited growth, the precursor's) of the last cycle, or of most of the last ones where they swing. One usually is after some dose, so a real film may be impure. Growth doesn't count as self-limited where a longer dose of the precursor, or of a co-reactant with Al or Zn, was found to raise the deposit steeply, to several layers. All four functionals put every checked deposition from a halide, a carbonyl or RuO4 too far uphill, by about half of its enthalpy's mean size, so a lack of growth, or etching, may be false even where they agree. This model missed our pass mark against published processes (70% of each outcome right, and temperatures within 50 K, better than guessing their median and 75% in order). So did an earlier version, whose cases guided its changes. It ran at its own doses, on flat faces, and is fitted to no case, but wasn't built blind to any. Growth counted, self-limited or not, at any temperature that the paper tried, unless one foreign solid stayed favoured. The figures are rev-vdW-DF2's. Its new cases are too few for a pass. Of 6 processes that grew the metal, it grew it in 3, but all of those are just old cases with one more dose. In 6 that grew an oxide or a nitride, it grew no metal, but nothing else either. For 7 precursors, its temperatures of decomposition were a mean 219 K from the published ones (42% of the absolute temperature; +162 K with its sign), or 120 K (23%; +40 K) if their carbon can become graphite, against 85 K for guessing their median. Many of the published ones are only upper bounds, and one is disputed. On the old cases, which are no test of the changes, it grew the metal in 19 of the 24 that did (RPBE in 4, and rev-vdW-DF2 in 2 if every adsorbate crowds every other), and wrongly in 3 of the 11 that didn't. It was off by 78 K (16%; +58 K) in 18 lowest reported temperatures of growth, against 47 K for guessing, and by 267 K (50%; +255 K) in 8 of decomposition, or 126 K (24%; +37 K) with graphite, against 86 K. Temperatures outside 50 to 650 °C count as those ends, and without graphite 9 of the 15 precursors didn't decompose below 650 °C. Most of the processes that grew the metal burn the ligands of Ru, Rh or Ir, and none confirms the model's growth from a chloride, or of a silicide or an aluminide. The model also missed our pass mark on published processes for Co, Cu, Ni, Pt, W and four nitrides, with no silicide or aluminide among them. They were listed beforehand, but the model was then changed after runs on closely related cycles, and a few weren't calculated. In rev-vdW-DF2 it grew the metal in 13 of 15 that did (7 if every adsorbate crowds every other, and 4 in RPBE), though two of those were only a Cu precursor's own decomposition. The count stayed at 13 until more of nitrogen's steps were added, which made it 14, but that came after these results had been seen, so the gain is no test. It grew the metal in just 2 of 12 more that had been set aside as poorer tests. It grew a conducting nitride in 2 of 10 that did, and only from 450 °C. Of 28 that gave an oxide, another nitride or nothing, it wrongly grew the conductor in 11 (4 with that crowding), and nothing in 14. With O₂ or O₃ as the only co-reactant, all 12 processes of Co, Cu, Ni and W really gave oxides, but it gave the metal in 7. It was off by a mean 122 K (23% of the absolute temperature; +89 K with its sign) in 11 lowest reported temperatures of growth, most of all on the nitrides, against 79 K for guessing their median. In 11 temperatures of decomposition, many only bounds and none on Cu or Ni, it was off by 264 K (51%; +264 K), or 135 K (26%; +84 K) with graphite, against 66 K. Those figures count as 650 °C the 2 that didn't grow below that, and the 7 that didn't decompose (1 with graphite)."], "members": [{"member": "NiAl(100)", "note": "For this halide the functionals may err downhill. rev-vdW-DF2's enthalpy of NiCl2(g) → Ni(s) + Cl2(g) at 25 °C is 0.29 eV, 63% under CCSD(T)'s 0.78 (which uses the metal's measured sublimation), and optB88-vdW's is near it. So their growth, above all by the precursor alone, may be false or begin too cold. Any metal from the precursor by itself grows at this compound face's rates, though it would soon cover the face, so such growth may be false. In rev-vdW-DF2 NiCl2's dose is over 10,000 times its vapour pressure at 50 to 275 °C, so it would probably just condense there. The model doesn't let it, so any growth there may be false.", "rev-vdW-DF2": 523.0, "r²SCAN+rVV10": 923.0, "optB88-vdW": 573.0, "RPBE": 898.0}, {"member": "NiAl(110)", "note": "For this halide the functionals may err downhill. rev-vdW-DF2's enthalpy of NiCl2(g) → Ni(s) + Cl2(g) at 25 °C is 0.29 eV, 63% under CCSD(T)'s 0.78 (which uses the metal's measured sublimation), and optB88-vdW's is near it. So their growth, above all by the precursor alone, may be false or begin too cold. Any metal from the precursor by itself grows at this compound face's rates, though it would soon cover the face, so such growth may be false. In rev-vdW-DF2 NiCl2's dose is over 10,000 times its vapour pressure at 50 to 275 °C, so it would probably just condense there. The model doesn't let it, so any growth there may be false.", "rev-vdW-DF2": 623.0, "r²SCAN+rVV10": 923.0, "optB88-vdW": 648.0, "RPBE": 923.0}, {"member": "Ni₂Al₃(10-11)", "note": "For this halide the functionals may err downhill. rev-vdW-DF2's enthalpy of NiCl2(g) → Ni(s) + Cl2(g) at 25 °C is 0.29 eV, 63% under CCSD(T)'s 0.78 (which uses the metal's measured sublimation), and optB88-vdW's is near it. So their growth, above all by the precursor alone, may be false or begin too cold. Any metal from the precursor by itself grows at this compound face's rates, though it would soon cover the face, so such growth may be false. In rev-vdW-DF2 NiCl2's dose is over 10,000 times its vapour pressure at 50 to 275 °C, so it would probably just condense there. The model doesn't let it, so any growth there may be false.", "rev-vdW-DF2": 473.0, "r²SCAN+rVV10": 923.0, "optB88-vdW": 573.0, "RPBE": 898.0}], "agreement": {"all methods but RPBE": {"on_each_member's_sign": {"agree": 3, "disagree": 0}, "on_each_pair's_order": {"agree": 0, "disagree": 0, "too_close_to_tell": 3}}, "all methods": {"on_each_member's_sign": {"agree": 3, "disagree": 0}, "on_each_pair's_order": {"agree": 0, "disagree": 0, "too_close_to_tell": 3}}, "r²SCAN+rVV10 against rev-vdW-DF2": {"on_each_member's_sign": {"agree": 3, "disagree": 0}, "on_each_pair's_order": {"agree": 0, "disagree": 0, "too_close_to_tell": 3}, "mean_difference": 383.0, "mean_absolute_difference_as_percent_of_the_mean_size": 71.0, "mean_absolute_difference_in_changes_between_members_as_percent_of_their_mean_size": 100.0}, "optB88-vdW against rev-vdW-DF2": {"on_each_member's_sign": {"agree": 3, "disagree": 0}, "on_each_pair's_order": {"agree": 2, "disagree": 0, "too_close_to_tell": 1}, "mean_difference": 58.3, "mean_absolute_difference_as_percent_of_the_mean_size": 10.8, "mean_absolute_difference_in_changes_between_members_as_percent_of_their_mean_size": 50.0}, "RPBE against rev-vdW-DF2": {"on_each_member's_sign": {"agree": 3, "disagree": 0}, "on_each_pair's_order": {"agree": 0, "disagree": 0, "too_close_to_tell": 3}, "mean_difference": 367.0, "mean_absolute_difference_as_percent_of_the_mean_size": 67.9, "mean_absolute_difference_in_changes_between_members_as_percent_of_their_mean_size": 83.3}}}, {"quantity": "the width of the film's window of self-limited growth up to 400 °C, in K (25 for each temperature in it)", "methods_and_checks": ["Our own mean-field simulations of thermal ALD on one face of the film, every 25 °C from 50 to 650 °C, with rate constants from plane-wave DFT: rev-vdW-DF2's structures and vibrations, and each functional's single points. Doses are 10 Pa of the precursor for 2 s and 100 Pa of each co-reactant for 10 s. optB88-vdW is close kin to rev-vdW-DF2, and RPBE has no dispersion, which can give a molecule a false barrier to landing. The model has only the film's own surface and buries free carbon only where a quantity says so, so it can miss the decomposition that ends a real window. It assumes that by-products never return, so that an uphill cycle can run, that a dose of Si or B limits itself, and that just one layer of a compound film can react in a cycle, and mixes freely. It also assumes that H and a co-reactant's own species don't crowd the precursor's, though in DFT's layers they do. Many windows rest on that, so a note gives rev-vdW-DF2's value with shared crowding where it differs. Each cycle has its own list of steps, whose choice can change a carbon-bearing precursor's growth hundreds of times, and decide whether there is any. A full layer can jam, since a step's products need their whole size in it, which can give a false lack of growth. Growth can be very sensitive to those sizes: making one residue 7% smaller cut one cycle's a hundredfold, and giving fragments that differ only in H their own sizes, in place of one, moved some onsets by over 200 K, in several functionals alike. Growth counts as the film's where it's near its composition, the precursor doesn't go on depositing with its residues, and no one foreign solid stays favoured, with over one atom a nm² of its foreign elements on the face, through all the doses (in unlimited growth, the precursor's) of the last cycle, or of most of the last ones where they swing. One usually is after some dose, so a real film may be impure. Growth doesn't count as self-limited where a longer dose of the precursor, or of a co-reactant with Al or Zn, was found to raise the deposit steeply, to several layers. All four functionals put every checked deposition from a halide, a carbonyl or RuO4 too far uphill, by about half of its enthalpy's mean size, so a lack of growth, or etching, may be false even where they agree. This model missed our pass mark against published processes (70% of each outcome right, and temperatures within 50 K, better than guessing their median and 75% in order). So did an earlier version, whose cases guided its changes. It ran at its own doses, on flat faces, and is fitted to no case, but wasn't built blind to any. Growth counted, self-limited or not, at any temperature that the paper tried, unless one foreign solid stayed favoured. The figures are rev-vdW-DF2's. Its new cases are too few for a pass. Of 6 processes that grew the metal, it grew it in 3, but all of those are just old cases with one more dose. In 6 that grew an oxide or a nitride, it grew no metal, but nothing else either. For 7 precursors, its temperatures of decomposition were a mean 219 K from the published ones (42% of the absolute temperature; +162 K with its sign), or 120 K (23%; +40 K) if their carbon can become graphite, against 85 K for guessing their median. Many of the published ones are only upper bounds, and one is disputed. On the old cases, which are no test of the changes, it grew the metal in 19 of the 24 that did (RPBE in 4, and rev-vdW-DF2 in 2 if every adsorbate crowds every other), and wrongly in 3 of the 11 that didn't. It was off by 78 K (16%; +58 K) in 18 lowest reported temperatures of growth, against 47 K for guessing, and by 267 K (50%; +255 K) in 8 of decomposition, or 126 K (24%; +37 K) with graphite, against 86 K. Temperatures outside 50 to 650 °C count as those ends, and without graphite 9 of the 15 precursors didn't decompose below 650 °C. Most of the processes that grew the metal burn the ligands of Ru, Rh or Ir, and none confirms the model's growth from a chloride, or of a silicide or an aluminide. The model also missed our pass mark on published processes for Co, Cu, Ni, Pt, W and four nitrides, with no silicide or aluminide among them. They were listed beforehand, but the model was then changed after runs on closely related cycles, and a few weren't calculated. In rev-vdW-DF2 it grew the metal in 13 of 15 that did (7 if every adsorbate crowds every other, and 4 in RPBE), though two of those were only a Cu precursor's own decomposition. The count stayed at 13 until more of nitrogen's steps were added, which made it 14, but that came after these results had been seen, so the gain is no test. It grew the metal in just 2 of 12 more that had been set aside as poorer tests. It grew a conducting nitride in 2 of 10 that did, and only from 450 °C. Of 28 that gave an oxide, another nitride or nothing, it wrongly grew the conductor in 11 (4 with that crowding), and nothing in 14. With O₂ or O₃ as the only co-reactant, all 12 processes of Co, Cu, Ni and W really gave oxides, but it gave the metal in 7. It was off by a mean 122 K (23% of the absolute temperature; +89 K with its sign) in 11 lowest reported temperatures of growth, most of all on the nitrides, against 79 K for guessing their median. In 11 temperatures of decomposition, many only bounds and none on Cu or Ni, it was off by 264 K (51%; +264 K), or 135 K (26%; +84 K) with graphite, against 66 K. Those figures count as 650 °C the 2 that didn't grow below that, and the 7 that didn't decompose (1 with graphite)."], "members": [{"member": "NiAl(100)", "note": "For this halide the functionals may err downhill. rev-vdW-DF2's enthalpy of NiCl2(g) → Ni(s) + Cl2(g) at 25 °C is 0.29 eV, 63% under CCSD(T)'s 0.78 (which uses the metal's measured sublimation), and optB88-vdW's is near it. So their growth, above all by the precursor alone, may be false or begin too cold. Any metal from the precursor by itself grows at this compound face's rates, though it would soon cover the face, so such growth may be false. In rev-vdW-DF2 NiCl2's dose is over 10,000 times its vapour pressure at 50 to 275 °C, so it would probably just condense there. The model doesn't let it, so any growth there may be false. In rev-vdW-DF2 at 75 to 400 °C a dose converts or removes nearly all of the main solid in the one layer within reach, so with a deeper reach it might go on. Near or below the simulated amounts of C*, DFT's layers rebuild the face or react, so their saturation is unsure, and a real face may go on reacting.", "rev-vdW-DF2": 0.0, "r²SCAN+rVV10": 0.0, "optB88-vdW": 0.0, "RPBE": 0.0}, {"member": "NiAl(110)", "note": "For this halide the functionals may err downhill. rev-vdW-DF2's enthalpy of NiCl2(g) → Ni(s) + Cl2(g) at 25 °C is 0.29 eV, 63% under CCSD(T)'s 0.78 (which uses the metal's measured sublimation), and optB88-vdW's is near it. So their growth, above all by the precursor alone, may be false or begin too cold. Any metal from the precursor by itself grows at this compound face's rates, though it would soon cover the face, so such growth may be false. In rev-vdW-DF2 NiCl2's dose is over 10,000 times its vapour pressure at 50 to 275 °C, so it would probably just condense there. The model doesn't let it, so any growth there may be false. In rev-vdW-DF2 at 275 to 400 °C a dose converts or removes nearly all of the main solid in the one layer within reach, so with a deeper reach it might go on. Near or below the simulated amounts of Al(CH3)*, DFT's layers rebuild the face or react, so their saturation is unsure, and a real face may go on reacting.", "rev-vdW-DF2": 0.0, "r²SCAN+rVV10": 0.0, "optB88-vdW": 0.0, "RPBE": 0.0}, {"member": "Ni₂Al₃(10-11)", "note": "For this halide the functionals may err downhill. rev-vdW-DF2's enthalpy of NiCl2(g) → Ni(s) + Cl2(g) at 25 °C is 0.29 eV, 63% under CCSD(T)'s 0.78 (which uses the metal's measured sublimation), and optB88-vdW's is near it. So their growth, above all by the precursor alone, may be false or begin too cold. Any metal from the precursor by itself grows at this compound face's rates, though it would soon cover the face, so such growth may be false. AlCl leaves as fast as its vapour pressure in the model allows at 175 °C in optB88-vdW. That rate is an upper bound, and the pressure can be several powers of ten off, so any etching, onset or end of growth there is unsure. In rev-vdW-DF2 NiCl2's dose is over 10,000 times its vapour pressure at 50 to 275 °C, so it would probably just condense there. The model doesn't let it, so any growth there may be false. In rev-vdW-DF2 at 75 to 400 °C a dose converts or removes nearly all of the main solid in the one layer within reach, so with a deeper reach it might go on.", "rev-vdW-DF2": 0.0, "optB88-vdW": 0.0, "RPBE": 0.0}]}]}